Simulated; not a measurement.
{"series": "Local modes of As_Si–Mg_Si in 4H-SiC, by charge", "what_changes": "the charge", "about": "These values are gathered from the members' own records, and the series may have further members that aren't given here. A pair of members is compared in the methods that have both. The methods disagree on it if two put it in opposite orders, each by more than any stated margin, and it's otherwise too close to tell if one is within that margin. Signs are counted likewise. A percentage is null where the mean size is within the margin. Agreement between methods doesn't show that they're right.", "quantities": [{"quantity": "the harmonic wavenumber of the highest local vibrational mode of the defect's light atoms and their neighbours, in cm⁻¹", "methods_and_checks": ["Plane-wave PAW DFT in VASP, by finite displacements, in cells of 64 to 224 sites. Each method relaxes the defect itself, on one fixed lattice. A mode counts as local only outside the host's phonon bands, so a defect with none may still vibrate faster than one whose mode lies in a gap between them. Another method's value is for the mode that is highest in r²SCAN, though it may not be that method's own highest. It's r²SCAN's value times their ratio, which may be from a smaller cell or fewer k-points. A small v is a vacancy. For modes of heavier atoms, r²SCAN passed a check against 45 measured lines in semiconductors, with none in an oxide. It found no mode for one. Its harmonic values of the rest were 2.0% off on average and 9% at worst, and its changes between defects in one host were 8% off, with the right sign in 269 of the 270 that were over 3%. HSE06 was about 2% off, and PBEsol and RPBE 3 to 4% too low."], "members": [{"member": "-1", "note": "In r²SCAN it lies 2% above the host's phonon bands, but so near them that the longest longitudinal optical waves, which the cell lacks, may reach it. It's mostly a motion of the atoms about the light ones. Its form may be metastable in r²SCAN.", "r²SCAN": 971.0, "HSE06": 977.0, "PBEsol": 954.0, "RPBE": 960.0}, {"member": "+1", "note": "In r²SCAN it lies in the gap between the host's phonon bands, from 627 to 740 cm⁻¹. It's mostly a motion of the atoms about the light ones.", "r²SCAN": 700.0, "HSE06": 702.0, "PBEsol": 675.0, "RPBE": 685.0}], "agreement": {"margin": 10.0, "all methods": {"on_each_member's_sign": {"agree": 2, "disagree": 0}, "on_each_pair's_order": {"agree": 1, "disagree": 0}}, "HSE06 against r²SCAN": {"on_each_member's_sign": {"agree": 2, "disagree": 0}, "on_each_pair's_order": {"agree": 1, "disagree": 0}, "mean_difference": 4.0, "mean_absolute_difference_as_percent_of_the_mean_size": 0.5, "mean_absolute_difference_in_changes_between_members_as_percent_of_their_mean_size": 1.5}, "PBEsol against r²SCAN": {"on_each_member's_sign": {"agree": 2, "disagree": 0}, "on_each_pair's_order": {"agree": 1, "disagree": 0}, "mean_difference": -21.0, "mean_absolute_difference_as_percent_of_the_mean_size": 2.5, "mean_absolute_difference_in_changes_between_members_as_percent_of_their_mean_size": 3.0}, "RPBE against r²SCAN": {"on_each_member's_sign": {"agree": 2, "disagree": 0}, "on_each_pair's_order": {"agree": 1, "disagree": 0}, "mean_difference": -13.0, "mean_absolute_difference_as_percent_of_the_mean_size": 1.6, "mean_absolute_difference_in_changes_between_members_as_percent_of_their_mean_size": 1.5}}}]}